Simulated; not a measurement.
{"material": "F-43m ZnS(110) on P-3m1 Pr₂O₂S(01-11)", "family": "junctions of semiconductors and insulators", "design": {"substrate": "Pr2O2S", "film": "ZnS", "fit": 1}, "method": "One abrupt interface between two stoichiometric slabs in vacuum, at 0 K, with the film strained to the substrate. Indices are on the axes of each space group's standard setting. Each crystal was relaxed beforehand in r²SCAN+rVV10 in VASP. The learned potential PET-MAD ranked its faces and endings, and with D3 chose the arrangement, and but for magnetic metals and some other magnets set the film's thinning and inner displacements and each slab's far face, which DFT holds as they are. r²SCAN+rVV10 in our DFT code (PAW, 480 eV, dipole correction) relaxed up to 6 Å on each side of the interface, and the same atoms of each slab alone, for up to three pairs of endings. The values are those of the pair with the highest work of separation less the cost of its two cuts, which is the potential's less what the bare slabs gain in DFT. Band edges are those of the unstrained bulk crystals in HSE06, plus any spin–orbit shift from r²SCAN in VASP, lined up by the atoms' potentials in each slab's middle, and followed to the interface along any field there.", "check_against_measurements": {"summary": "The valence offsets were compared with published measurements on 103 pairs, whatever face was measured, and the conduction offsets on 40, many of them derived from measured gaps. They were 0.91 and 0.93 eV off (root mean square). Half of the valence offsets were within 0.38 eV, but 19 missed by over 1 eV, and the worst by 3.9 eV. Sorted afterwards, those with a face that is said to be made neutral by a partly filled plane, or with a warning of a field, did no better than predicting no change, and those with a gap of over 6 eV were about 1.2 eV off. The work and the dipole are unchecked. About a fifth of the library was added after this comparison: most of its magnets, ordered alloys and semimetals, every crystal of over 24 atoms, and those with Pr, Nd or a noble gas.", "properties": {"valence offset": {"bar": "missed, with a mean error in a change of 0.92 eV, against a bar of 0.35 and 1.76 for predicting no change", "least_change_taken_as_resolved": "0.95 eV"}, "conduction offset": {"bar": "missed, with a mean error in a change of 0.70 eV, against a bar of 0.35 and 1.42 for predicting no change", "least_change_taken_as_resolved": "0.95 eV"}}}, "known_limit": "Our DFT code often warns that a k-mesh, which is shifted off Γ, lacks the crystal's symmetry. For 107 bulk crystals with that warning, the HSE06 gaps were within 0.1 eV of VASP's. Its effect on the slabs is untested.", "warnings": ["The 4f electrons of Pr are held in the core, as for a trivalent atom, by pslibrary's PAW files with an added f projector that was set by agreement with VASP.", "In real Pr₂O₂S, 4f levels can lie inside this gap, which may then be narrower by over 1 eV, with a higher valence edge, and neither code has them.", "Nothing tests how far the two crystals would react in time, or whether this interface could be grown. Other faces, endings or oxygen contents can give very different values."], "substrate": {"formula": "Pr2O2S", "space_group": "P-3m1", "lattice_lengths_A": [3.997, 3.997, 6.865], "face": "(01-11)", "cells_in_the_ending": 1, "outer_planes_before_relaxing": "O, PrS at 0.8 Å, Pr at 1.1 Å, O at 1.8 Å", "on_the_relaxed_bare_face": "each element's outermost atom lies at a depth of 0.0 Å for O, 0.6 Å for Pr and 0.6 Å for S", "hse06_gap_eV": 3.88, "r2scan_rvv10_gap_without_spin_orbit_coupling_eV": 3.16, "spin_orbit_coupling_included": true, "bare_ionisation_energy_eV": 5.8, "bare_electron_affinity_eV": 1.92}, "film": {"formula": "ZnS", "space_group": "F-43m", "lattice_lengths_A": [5.37, 5.37, 5.37], "face": "(110)", "cells_in_the_ending": 1, "outer_planes_before_relaxing": "ZnS, ZnS at 1.9 Å", "on_the_relaxed_bare_face": "each element's outermost atom lies at a depth of 0.0 Å for S and 0.6 Å for Zn", "note": "The lattice lengths are the unstrained crystal's, and the bare levels the strained film's.", "hse06_gap_eV": 3.4, "r2scan_rvv10_gap_without_spin_orbit_coupling_eV": 2.7, "spin_orbit_coupling_included": true, "bare_ionisation_energy_eV": 6.76, "bare_electron_affinity_eV": 3.36}, "fit": "6 cells of ZnS(110) on 4 of Pr₂O₂S(01-11), with [1-1-1] along [10-1-1], in 122.9 Å² and 240 atoms; the film is strained by +4.8% and −4.2% in the plane and +0.2% along its normal", "values": {"valence_offset_eV": 0.2, "conduction_offset_eV": -0.27, "work_of_separation_J_per_m2": 0.75, "shortest_distance_across_A": 1.98, "interface_dipole_eV": 1.16, "alignment": "straddling (type I), with the lower conduction edge in ZnS and the higher valence edge in ZnS"}, "standard_errors": {}, "definitions": {"valence_offset_eV": "The film's valence edge less the substrate's.", "conduction_offset_eV": "The film's conduction edge less the substrate's.", "work_of_separation_J_per_m2": "The energy to part the interface into two relaxed slabs, with the film still strained.", "shortest_distance_across_A": "The shortest distance between an atom of the substrate and one of the film.", "interface_dipole_eV": "How far joining raises the film's levels against the substrate's, from where a common vacuum level puts them."}, "search": ["the learned potential PET-MAD, with D3's dispersion, relaxed 32 placings, and has a work of separation of 0.75 J/m² for this one", "Pr₂O₂S ends, before relaxing and in one cell of its face, in O, PrS at 0.8 Å, Pr at 1.1 Å, O at 1.8 Å", "ZnS ends, before relaxing and in one cell of its face, in ZnS, ZnS at 1.9 Å", "the potential has no spin, and was given La in place of Pr"], "other_endings": [], "bonding": "shortest distance across 1.98 Å (Zn–O, the film's atom first); contacts within 1.17 times their covalent radii and 0.7 Å of both atoms' shortest: Zn–O 1.6 per nm² at 1.98–2.00 Å, Zn–S 1.6 per nm² at 2.43–2.51 Å, S–Pr 5.7 per nm² at 2.88–3.54 Å, Zn–Pr 0.8 per nm² at 3.70 Å", "structure": {"cell_A": [[5.995, 7.688, 0.0], [-9.992, 7.688, 0.0], [0.0, 0.0, 50.4]], "symbols": "O Pr S Pr O O Pr S Pr O O Pr S Pr O O Pr S Pr O O Pr S Pr O O Pr S Pr O O Pr S Pr O O Pr S Pr O O Pr S Pr O O Pr S Pr O O Pr S Pr O O Pr S Pr O O Pr S Pr O O Pr S Pr O O Pr S Pr O O Pr S Pr O O Pr S Pr O O Pr S Pr O O Pr S Pr O O Pr S Pr O O Pr S Pr O O Pr S Pr O O Pr S Pr O O Pr S Pr O Zn S Zn S Zn S Zn S Zn S Zn S Zn S Zn S Zn S Zn S Zn S Zn S Zn S Zn S Zn S Zn S Zn S Zn S Zn S Zn S Zn S Zn S Zn S Zn S Zn S Zn S Zn S Zn S Zn S Zn S Zn S Zn S Zn S Zn S Zn S Zn S Zn S Zn S Zn S Zn S Zn S Zn S Zn S Zn S Zn S Zn S Zn S Zn S Zn S Zn S Zn S Zn S Zn S Zn S Zn S Zn S Zn S Zn S Zn S Zn S", "substrate_atoms": 120, "positions_from_the_learned_potential_A": [[-2.0, 11.17, 7.01], [-4.0, 10.08, 7.57], [-2.0, 7.76, 7.62], [-2.0, 13.24, 7.99], [-4.0, 12.2, 8.76], [-4.0, 9.57, 9.93], [-2.0, 8.48, 10.68], [-8.0, 6.25, 10.87], [-4.0, 11.7, 11.07], [-2.0, 10.61, 11.81], [-2.0, 7.99, 13.07], [-7.99, 6.91, 13.82], [-4.0, 12.36, 13.99], [-2.0, 10.13, 14.15], [-4.0, 9.05, 14.9], [-7.99, 6.43, 16.16], [-4.0, 13.04, 16.91], [-2.0, 10.8, 17.08], [-4.0, 8.57, 17.24], [-4.0, 15.18, 17.99], [-4.05, 12.61, 19.3], [-2.02, 11.5, 20.02], [-4.02, 9.28, 20.19], [-4.0, 14.72, 20.41], [-2.03, 13.63, 21.12], [-2.08, 10.99, 22.3], [-4.01, 9.92, 23.12], [-6.01, 7.76, 23.17], [-1.92, 13.14, 23.48], [-3.88, 12.0, 24.23], [-4.0, 3.48, 7.01], [-0.0, 10.08, 7.57], [2.0, 7.76, 7.62], [-4.0, 5.55, 7.99], [-0.0, 12.2, 8.76], [-0.0, 9.57, 9.93], [2.0, 8.48, 10.68], [-4.0, 6.25, 10.87], [-0.0, 11.7, 11.07], [2.0, 10.61, 11.81], [2.0, 7.99, 13.07], [-4.0, 6.91, 13.82], [-6.0, 4.68, 13.99], [2.0, 10.13, 14.15], [0.0, 9.05, 14.9], [-4.0, 6.43, 16.16], [-6.0, 5.35, 16.91], [-4.0, 3.12, 17.08], [-0.0, 8.57, 17.24], [-6.0, 7.49, 17.99], [-6.01, 4.88, 19.27], [-3.98, 3.8, 20.01], [0.01, 9.26, 20.18], [-6.01, 7.03, 20.36], [-3.98, 5.94, 21.07], [-3.93, 3.24, 22.29], [-0.01, 9.96, 23.06], [-2.05, 7.78, 23.34], [-4.01, 5.52, 23.4], [0.03, 12.1, 23.68], [-6.0, 11.17, 7.01], [-8.0, 10.08, 7.57], [-6.0, 7.76, 7.62], [3.99, 5.55, 7.99], [2.0, 4.51, 8.76], [-8.0, 9.57, 9.93], [-6.0, 8.48, 10.68], [3.99, 6.25, 10.87], [2.0, 4.01, 11.07], [-6.0, 10.61, 11.81], [-6.0, 7.99, 13.07], [4.0, 6.91, 13.82], [2.0, 4.68, 13.99], [-6.0, 10.13, 14.15], [-7.99, 9.05, 14.9], [4.0, 6.43, 16.16], [2.0, 5.35, 16.91], [-6.0, 10.8, 17.08], [-7.99, 8.57, 17.24], [2.0, 7.49, 17.99], [2.03, 4.93, 19.29], [-6.01, 11.52, 20.08], [-8.0, 9.28, 20.24], [2.02, 7.05, 20.37], [3.98, 5.98, 21.25], [-6.04, 11.07, 22.45], [-7.96, 9.96, 23.25], [-9.88, 7.71, 23.52], [3.98, 5.44, 23.64], [1.93, 4.33, 24.42], [-0.0, 3.48, 7.01], [-2.0, 2.39, 7.57], [-0.0, 0.07, 7.62], [-0.0, 5.55, 7.99], [-2.0, 4.51, 8.76], [-2.0, 1.89, 9.93], [-0.0, 0.79, 10.68], [-0.0, 6.25, 10.87], [-2.0, 4.01, 11.07], [0.0, 2.92, 11.81], [-0.0, 0.3, 13.07], [0.0, 6.91, 13.82], [-2.0, 4.68, 13.99], [-0.0, 2.44, 14.15], [4.0, 9.05, 14.9], [-0.0, 6.43, 16.16], [-2.0, 5.35, 16.91], [-0.0, 3.12, 17.08], [4.0, 8.57, 17.24], [-2.0, 7.49, 17.99], [-1.96, 4.9, 19.28], [0.02, 3.81, 20.05], [-1.97, 1.57, 20.24], [-2.0, 7.04, 20.37], [0.04, 5.99, 21.12], [0.09, 3.33, 22.38], [-1.96, 2.34, 23.21], [2.04, 7.8, 23.81], [-0.06, 5.51, 23.47], [-2.03, 4.49, 23.89], [-2.09, 6.0, 42.84], [-3.28, 4.16, 43.39], [1.13, 7.96, 41.45], [-0.36, 6.11, 41.35], [-1.71, 6.03, 39.44], [-2.87, 8.03, 39.49], [-4.54, 4.12, 37.57], [-0.36, 6.12, 37.57], [-1.7, 6.04, 35.66], [-3.2, 4.2, 35.66], [1.13, 7.97, 33.76], [-0.36, 6.12, 33.76], [-1.7, 6.04, 31.86], [-2.86, 8.04, 31.86], [1.14, 8.01, 29.93], [-0.34, 6.15, 29.98], [-1.65, 6.05, 28.06], [-2.86, 8.03, 28.07], [1.2, 7.95, 26.09], [-0.26, 6.16, 26.28], [-7.08, 9.84, 42.84], [-8.27, 8.01, 43.39], [-3.86, 11.81, 41.45], [-5.36, 9.96, 41.35], [-6.71, 9.87, 39.44], [2.12, 4.19, 39.49], [-9.53, 7.97, 37.57], [-5.36, 9.96, 37.57], [-6.7, 9.89, 35.66], [-8.19, 8.04, 35.66], [-3.87, 11.81, 33.76], [-5.36, 9.96, 33.76], [-6.7, 9.89, 31.86], [2.13, 4.2, 31.86], [-3.87, 11.79, 29.93], [-5.37, 9.95, 29.93], [-6.74, 9.85, 28.03], [2.18, 4.19, 28.14], [-4.12, 11.84, 26.2], [-5.5, 9.93, 26.02], [-2.42, 2.15, 42.84], [2.38, 8.01, 43.39], [0.8, 4.12, 41.45], [-0.69, 2.27, 41.35], [-2.05, 2.19, 39.44], [-3.21, 4.19, 39.49], [1.13, 7.97, 37.57], [-0.7, 2.28, 37.57], [-2.04, 2.2, 35.66], [2.47, 8.04, 35.66], [0.79, 4.12, 33.76], [-0.7, 2.28, 33.76], [-2.04, 2.2, 31.86], [-3.2, 4.2, 31.86], [0.77, 4.12, 29.98], [-0.68, 2.28, 29.95], [-1.92, 2.21, 27.98], [-3.13, 4.2, 28.12], [0.99, 4.2, 26.19], [-0.64, 2.43, 26.05], [-7.42, 6.0, 42.84], [-2.61, 11.85, 43.39], [-4.2, 7.96, 41.45], [-5.69, 6.11, 41.35], [-7.04, 6.03, 39.44], [-8.2, 8.03, 39.49], [-3.87, 11.81, 37.57], [-5.69, 6.12, 37.57], [-7.03, 6.04, 35.66], [-2.53, 11.89, 35.66], [-4.2, 7.97, 33.76], [-5.69, 6.12, 33.76], [-7.03, 6.04, 31.86], [-8.19, 8.04, 31.86], [-4.22, 7.95, 29.99], [-5.72, 6.12, 29.94], [-7.13, 6.05, 28.06], [-8.27, 8.04, 27.9], [-4.57, 7.96, 26.6], [-5.75, 6.08, 26.17], [3.24, 6.0, 42.84], [2.05, 4.16, 43.39], [-9.52, 7.96, 41.45], [-5.02, 13.8, 41.35], [3.62, 6.03, 39.44], [2.45, 8.03, 39.49], [0.79, 4.12, 37.57], [-5.03, 13.81, 37.57], [3.62, 6.04, 35.66], [2.13, 4.2, 35.66], [-9.53, 7.97, 33.76], [-5.03, 13.81, 33.76], [3.62, 6.04, 31.86], [2.47, 8.04, 31.86], [-9.5, 7.98, 29.92], [-4.98, 13.82, 30.02], [3.54, 6.09, 28.25], [2.49, 8.14, 28.03], [0.12, 0.28, 26.05], [4.76, 6.16, 26.35], [-1.75, 9.84, 42.84], [-2.95, 8.01, 43.39], [-4.53, 4.12, 41.45], [-0.03, 9.96, 41.35], [-1.38, 9.87, 39.44], [-2.54, 11.88, 39.49], [-4.2, 7.97, 37.57], [-0.03, 9.96, 37.57], [-1.37, 9.89, 35.66], [-2.86, 8.04, 35.66], [-4.54, 4.12, 33.76], [-0.03, 9.96, 33.76], [-1.37, 9.89, 31.86], [-2.53, 11.89, 31.86], [-4.54, 4.12, 29.99], [-0.06, 9.99, 29.93], [-1.39, 9.88, 28.01], [-2.58, 11.87, 27.96], [-4.88, 4.07, 26.72], [-0.06, 9.94, 26.11]], "relaxed_positions_A": [[-2.0, 11.17, 7.01], [-4.0, 10.08, 7.57], [-2.0, 7.76, 7.62], [-2.0, 13.24, 7.99], [-4.0, 12.2, 8.76], [-4.0, 9.57, 9.93], [-2.0, 8.48, 10.68], [-8.0, 6.25, 10.87], [-4.0, 11.7, 11.07], [-2.0, 10.61, 11.81], [-2.0, 7.99, 13.07], [-7.99, 6.91, 13.82], [-4.0, 12.36, 13.99], [-2.0, 10.13, 14.15], [-4.0, 9.05, 14.9], [-7.99, 6.43, 16.16], [-4.0, 13.04, 16.91], [-2.0, 10.8, 17.08], [-4.0, 8.57, 17.24], [-4.0, 15.18, 17.99], [-4.04, 12.59, 19.27], [-2.02, 11.48, 19.98], [-4.03, 9.27, 20.17], [-4.01, 14.71, 20.37], [-2.03, 13.62, 21.07], [-2.07, 10.96, 22.26], [-4.01, 9.89, 23.07], [-6.02, 7.73, 23.13], [-1.93, 13.1, 23.38], [-3.88, 11.99, 24.18], [-4.0, 3.48, 7.01], [-0.0, 10.08, 7.57], [2.0, 7.76, 7.62], [-4.0, 5.55, 7.99], [-0.0, 12.2, 8.76], [-0.0, 9.57, 9.93], [2.0, 8.48, 10.68], [-4.0, 6.25, 10.87], [-0.0, 11.7, 11.07], [2.0, 10.61, 11.81], [2.0, 7.99, 13.07], [-4.0, 6.91, 13.82], [-6.0, 4.68, 13.99], [2.0, 10.13, 14.15], [0.0, 9.05, 14.9], [-4.0, 6.43, 16.16], [-6.0, 5.35, 16.91], [-4.0, 3.12, 17.08], [0.0, 8.57, 17.24], [-6.0, 7.49, 17.99], [-6.01, 4.86, 19.24], [-3.98, 3.78, 19.99], [0.01, 9.24, 20.16], [-6.01, 7.01, 20.33], [-3.99, 5.93, 21.02], [-3.95, 3.21, 22.25], [-0.02, 9.93, 23.02], [-2.05, 7.75, 23.29], [-4.02, 5.48, 23.32], [0.03, 12.06, 23.71], [-6.0, 11.17, 7.01], [-8.0, 10.08, 7.57], [-6.0, 7.76, 7.62], [3.99, 5.55, 7.99], [2.0, 4.51, 8.76], [-8.0, 9.57, 9.93], [-6.0, 8.48, 10.68], [3.99, 6.25, 10.87], [2.0, 4.01, 11.07], [-6.0, 10.61, 11.81], [-6.0, 7.99, 13.07], [4.0, 6.91, 13.82], [2.0, 4.68, 13.99], [-6.0, 10.13, 14.15], [-7.99, 9.05, 14.9], [4.0, 6.43, 16.16], [2.0, 5.35, 16.91], [-6.0, 10.8, 17.08], [-7.99, 8.57, 17.24], [2.0, 7.49, 17.99], [2.02, 4.91, 19.27], [-6.01, 11.51, 20.05], [-8.0, 9.27, 20.21], [2.02, 7.03, 20.35], [3.98, 5.98, 21.22], [-6.03, 11.04, 22.39], [-7.96, 9.93, 23.17], [-9.88, 7.68, 23.47], [3.98, 5.4, 23.58], [1.94, 4.31, 24.35], [-0.0, 3.48, 7.01], [-2.0, 2.39, 7.57], [-0.0, 0.07, 7.62], [-0.0, 5.55, 7.99], [-2.0, 4.51, 8.76], [-2.0, 1.89, 9.93], [-0.0, 0.79, 10.68], [-0.0, 6.25, 10.87], [-2.0, 4.01, 11.07], [0.0, 2.92, 11.81], [0.0, 0.3, 13.07], [0.0, 6.91, 13.82], [-2.0, 4.68, 13.99], [0.0, 2.44, 14.15], [4.0, 9.05, 14.9], [0.0, 6.43, 16.16], [-2.0, 5.35, 16.91], [0.0, 3.12, 17.08], [4.0, 8.57, 17.24], [-2.0, 7.49, 17.99], [-1.96, 4.87, 19.26], [0.02, 3.81, 20.02], [-1.97, 1.55, 20.21], [-1.99, 7.03, 20.35], [0.04, 5.98, 21.1], [0.07, 3.3, 22.34], [-1.96, 2.32, 23.15], [2.04, 7.76, 23.74], [-0.08, 5.46, 23.43], [-2.06, 4.46, 23.87], [-2.09, 5.99, 42.78], [-3.28, 4.16, 43.33], [1.13, 7.96, 41.39], [-0.36, 6.11, 41.3], [-1.72, 6.03, 39.39], [-2.88, 8.03, 39.43], [-4.54, 4.12, 37.51], [-0.37, 6.12, 37.51], [-1.71, 6.04, 35.61], [-3.2, 4.19, 35.61], [1.12, 7.96, 33.7], [-0.37, 6.12, 33.7], [-1.71, 6.04, 31.8], [-2.86, 8.04, 31.8], [1.13, 8.0, 29.88], [-0.35, 6.14, 29.92], [-1.65, 6.03, 27.99], [-2.86, 8.01, 28.01], [1.22, 7.92, 26.03], [-0.22, 6.13, 26.23], [-7.09, 9.84, 42.78], [-8.28, 8.0, 43.33], [-3.86, 11.8, 41.39], [-5.36, 9.95, 41.3], [-6.71, 9.87, 39.39], [2.12, 4.19, 39.43], [-9.53, 7.96, 37.51], [-5.36, 9.96, 37.51], [-6.7, 9.88, 35.61], [-8.19, 8.04, 35.61], [-3.87, 11.81, 33.7], [-5.36, 9.96, 33.7], [-6.7, 9.88, 31.8], [2.13, 4.19, 31.8], [-3.87, 11.78, 29.87], [-5.37, 9.93, 29.88], [-6.74, 9.82, 27.97], [2.19, 4.17, 28.1], [-4.11, 11.82, 26.14], [-5.51, 9.92, 25.96], [-2.42, 2.15, 42.78], [2.38, 8.0, 43.33], [0.8, 4.12, 41.39], [-0.7, 2.26, 41.3], [-2.05, 2.18, 39.39], [-3.21, 4.19, 39.43], [1.12, 7.96, 37.51], [-0.7, 2.27, 37.51], [-2.04, 2.2, 35.61], [2.46, 8.04, 35.61], [0.79, 4.12, 33.7], [-0.7, 2.27, 33.7], [-2.04, 2.2, 31.8], [-3.2, 4.19, 31.8], [0.76, 4.11, 29.92], [-0.69, 2.27, 29.9], [-1.92, 2.21, 27.91], [-3.14, 4.19, 28.03], [1.03, 4.18, 26.13], [-0.63, 2.42, 25.97], [-7.42, 5.99, 42.78], [-2.61, 11.85, 43.33], [-4.2, 7.96, 41.39], [-5.69, 6.11, 41.3], [-7.05, 6.03, 39.39], [-8.21, 8.03, 39.43], [-3.87, 11.81, 37.51], [-5.7, 6.12, 37.51], [-7.04, 6.04, 35.61], [-2.53, 11.88, 35.61], [-4.2, 7.96, 33.7], [-5.7, 6.12, 33.7], [-7.04, 6.04, 31.8], [-8.19, 8.04, 31.8], [-4.22, 7.93, 29.93], [-5.72, 6.11, 29.89], [-7.13, 6.04, 28.02], [-8.28, 8.03, 27.84], [-4.59, 7.95, 26.55], [-5.77, 6.09, 26.11], [3.24, 5.99, 42.78], [2.05, 4.16, 43.33], [-9.53, 7.96, 41.39], [-5.03, 13.8, 41.3], [3.61, 6.03, 39.39], [2.45, 8.03, 39.43], [0.79, 4.12, 37.51], [-5.03, 13.8, 37.51], [3.62, 6.04, 35.61], [2.13, 4.19, 35.61], [-9.53, 7.96, 33.7], [-5.03, 13.8, 33.7], [3.62, 6.04, 31.8], [2.46, 8.04, 31.8], [-9.5, 7.97, 29.86], [-4.98, 13.81, 29.97], [3.54, 6.08, 28.19], [2.5, 8.13, 27.99], [0.11, 0.26, 25.97], [4.75, 6.14, 26.29], [-1.76, 9.84, 42.78], [-2.95, 8.0, 43.33], [-4.53, 4.12, 41.39], [-0.03, 9.95, 41.3], [-1.38, 9.87, 39.39], [-2.54, 11.87, 39.43], [-4.2, 7.96, 37.51], [-0.03, 9.96, 37.51], [-1.37, 9.88, 35.61], [-2.86, 8.04, 35.61], [-4.54, 4.12, 33.7], [-0.03, 9.96, 33.7], [-1.37, 9.88, 31.8], [-2.53, 11.88, 31.8], [-4.54, 4.11, 29.92], [-0.06, 9.98, 29.88], [-1.39, 9.85, 27.95], [-2.58, 11.85, 27.9], [-4.91, 4.06, 26.62], [-0.05, 9.89, 26.05]], "largest_force_eV_per_A": 0.079}, "run_times": ["structure search with the learned potential PET-MAD and D3 (240 atoms): 538 s on 16 vCPUs (AMD EPYC).", "r²SCAN+rVV10 potentials and edges of a bulk crystal in our DFT code, 2 runs (2 to 5 atoms): 4 to 5 s each on 16 vCPUs (AMD EPYC).", "HSE06 band edges of a bulk crystal in our DFT code (5 atoms): 16 s on 16 vCPUs (AMD EPYC).", "HSE06 band edges of a bulk crystal in our DFT code (2 atoms): 9 s on 16 vCPUs (Intel Xeon).", "r²SCAN+rVV10 relaxation of a slab in our DFT code, 3 runs (120 to 240 atoms): 65 to 852 s each on 16 vCPUs (AMD EPYC, Intel Xeon).", "r²SCAN+rVV10 single point of a slab in our DFT code, 3 runs (120 to 240 atoms): 24 to 949 s each on 16 vCPUs (AMD EPYC, Intel Xeon)."]}